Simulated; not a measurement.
{"film": "amorphous In–Sn–Zn oxide (In:Sn:Zn = 4:1:1)", "defect": "an oxygen vacancy", "series": "Oxygen vacancies in amorphous In–Sn–Zn oxide (In:Sn:Zn = 4:1:1), from site to site", "method": "Plane-wave PAW DFT in our DFT code, at the one k-point (¼, ¼, ¼) and at the film's own fixed lattice. r²SCAN found the structures, with the middle of a smooth cutoff at 330 eV in the searches and then at 540 eV. HSE06, DD-PBE0 and HISS are single points at those structures, at 510 eV. DD-PBE0 has 1/ε∞ = 0.248 of exact exchange, by the film's calculated ε∞, and HISS is a double range-separated hybrid. An even number of electrons was relaxed without spin, and then tested for a lower magnetic state in r²SCAN, but in the hybrids only at saddles with a narrow gap. \"HSE06, relaxed\" is no single point, but has each structure converged again in HSE06. At each charge DFT relaxed starting structures about the site, and for a full shell that stayed there a learned potential proposed more. The lowest form at the site was taken, which needn't be the lowest in the cell. Where hops were searched, it then settled, step by step, into any lower minimum that it reaches with its electrons kept, either over less than 0.2 eV or, if that minimum is no hop away, by a way no higher than its lowest hop. Values are for the settled form unless they say otherwise. A vacancy lies at that O site of the perfect film which is left over when all O are matched to those by the least movement, so it can move while trapped electrons stay on some of the same metals. An ionised one often settles at another site, and its main level then includes that move. Annealing, which wasn't done, would let an ionised one find lower sites and the glass close up further about it, and so raise its levels. Where no other start held two electrons, some moved metals or an O by 1 to 3 Å to make room for them, and how fast such a form arises is unknown. A hop moves an O or H by over 1.5 Å to another site, or changes what an H is bonded to. It keeps any trapped electrons at every minimum and saddle on its way, and in r²SCAN has a barrier back of at least 0.15 eV. Its barrier is r²SCAN's highest saddle over the start, with no zero-point energy or correction for images. Where it has several, those within 0.1 eV of that one were tested too, and some lower ones, as where its prefactor is large. Its rate adds the waiting time over any of them that lengthens the wait by a quarter or more in some method. An untested one may still be the slowest. A rate is along that one way, and counts no time in any minimum but the start. A hop's end may fall further. A single hop may be undone, so these aren't the activation energies of diffusion. Climbing-image nudged elastic bands (NEBs) ran towards the likeliest neighbouring minima. A saddle was sought at each hump, and any that converged was relaxed down both sides, until saddles, or NEBs with no hump, joined the two ends, or a few rounds had run. The lowest hops found are given, with each sort of end in turn. Rates are from harmonic transition-state theory with quantum modes and no thermal expansion, times Skodje and Truhlar's tunnelling factor for a parabolic barrier. A prefactor is one saddle's rate divided by exp(−barrier/kT), so it includes the zero-point energy, which the barrier leaves out. Every method's rate has r²SCAN's prefactor, in which any other mode within 15 cm⁻¹ of zero counts as 15. The modes are the whole cell's, at the lower cutoff. Structures and charges are r²SCAN's. A metal counts as bonded to O and to H within 2.65 and 2.45 Å for In, 2.6 and 2.35 Å for Sn and 2.5 and 2.25 Å for Zn. A bond to O is broken or made if it passes that by 0.15 Å on both sides. Coordinates are in Å from the O, the vacant site, the H or the middle of two H.", "film's_making": "The film is modelled by 6 cubic and periodic cells of 150 atoms, with no surface and no hydrogen of their own. They're fully oxidised (In at +3, Sn at +4, Zn at +2), so no cation dopes them, and they have no carriers. A learned potential cooled each from a melt, at 30 K/ps from 1,900 to 700 K, at no pressure. Its cations began mixed at random, and cells so small can't show whether they would separate. r²SCAN relaxed the cells to zero pressure, though a cube keeps a shear stress, mostly of 1 to 2 GPa, and aged them: it put a vacancy (neutral, and +2) or a proton at each O, or a hydride beside each metal atom, relaxed, undid that and relaxed again, and kept forms that were over 0.04 eV lower with no O–O or metal–metal bond. A wider search can still find lower ones. A sputtered or ALD film isn't made so, and its structure may differ.", "known_errors": "A random sample of defects was repeated, across some tens of amorphous oxides of In or Sn with various other cations. At the same structures, 55 r²SCAN barriers differed in VASP by 0.04 eV (root mean square; 5% of their mean). Against the RPA at the same structures, 227 barriers differed by 14% of their mean in r²SCAN, 8% in HSE06, 7% in DD-PBE0 and 18% in HISS (root mean squares). On average r²SCAN's were 7% lower, and HISS's 7% higher. The following tests are of the same methods in amorphous In–Ga–Zn oxides, and not in this film. At 34 sites r²SCAN's search was repeated with twice the effort and another seed. Of their 50 lowest barriers, 37 stayed within 0.05 eV. The rest moved by a median of 24%, and three several-fold, mostly as the defect began in another form. At the full cutoff and with opposite finite differences, 12 hops' r²SCAN prefactors moved by 0.08 of a decade (root mean square; 20%), but the harmonic approximation itself wasn't tested. Converged again in cells eight times as large, in r²SCAN at the lower cutoff, 61 barriers moved by 0.10 eV (root mean square; 12% of their mean), and most where the defect rearranges the film widely. Nine more had saddles whose filled level lay over r²SCAN's conduction edge or within 0.3 eV of it, and at least four of those ionised. Even with their electrons kept at the defect, the nine fell by 25% on average (17% in HSE06 at those structures), and two by over 75%. ", "lab_check": "Nothing that this method gives for defects in this film has been checked against measurements. Against six measured amorphous oxides with Sn or Mg, HSE06's gaps were on average 31% too narrow, and HISS's and DD-PBE0's 12 and 15% off (root mean squares). What follows is of the same method in oxides of In, Ga and Zn alone. We found no measured barrier or rate that is known to be this defect's, so these values are unchecked. Models of films' anneals and transistors' drift that were built on like calculations have missed their tests against measurements.", "cell": {"atoms": "In40 Sn10 Zn10 O90", "side_Å": 12.47, "film's_density_g/cm³": 6.72}, "site": "cell 6, site 71 (In3Sn), an O that was chosen at random, apart from its cell's others", "charges": [{"charge": "+2", "start": {"vacant_O_site_in_the_perfect_film,_which_isn't_the_chosen_one": {"its_metals_(and_how_many_O_each_has)": "Zn at 1.89 Å (4 O), In at 2.05 Å (5 O), In at 2.20 Å (6 O)", "Bader_charge_e": -1.28, "electron's_potential_energy_over_the_mean_at_O_eV": 0.85}}, "search": "27 relaxations at neighbouring places, 42 NEBs and 51 saddles", "hops": [{"hop": "the vacancy moves", "saddles_on_the_way": 1, "film's_change": {"furthest_move": "O by 1.97 Å", "move_over_0.5_Å": "2 O, 1 Zn and 1 In", "bonds_broken": "3 In–O", "bonds_made": "2 In–O and 1 Zn–O"}, "saddle": {"its_unstable_mode_moves_most": "O", "moving_O's_metals": "In at 2.03 Å (5 O), In at 2.04 Å (5 O)", "atoms_within_3.5_Å_of_the_moving_O_xyz": "O 0.00 0.00 0.00; In 1.83 -0.07 -0.87; In -0.66 0.02 1.93; O -2.59 0.06 1.01; Zn -2.32 -1.62 0.12; In -0.15 2.84 0.12; O -1.50 2.12 -1.29; O 2.03 -2.03 0.50; O 1.89 2.11 -1.01; O -0.73 2.07 2.27; O 1.09 0.16 3.22; O 3.31 0.44 0.76; In -3.16 1.02 -0.90", "imaginary_wavenumber_cm⁻¹": 129}, "end": {"metals_about_the_emptied_site": "In3"}, "end_over_the_start_eV": {"r²SCAN": -0.23, "HSE06": -0.18, "DD-PBE0": -0.18, "HISS": -0.09, "HSE06, relaxed": -0.19}, "barrier_eV": {"r²SCAN": 0.32, "HSE06": 0.33, "DD-PBE0": 0.34, "HISS": 0.42, "HSE06, relaxed": 0.33}, "barrier's_range_across_methods": {"eV": 0.1, "percent_of_their_mean": 29}, "zero-point_change_eV": -0.02, "rates": {"100 °C": {"prefactor_THz": 5.0, "log10_of_the_rate_per_second": {"r²SCAN": 8.3, "HSE06": 8.2, "DD-PBE0": 8.1, "HISS": 7.0, "HSE06, relaxed": 8.3}, "range_in_decades": 1.3}, "250 °C": {"prefactor_THz": 4.7, "log10_of_the_rate_per_second": {"r²SCAN": 9.6, "HSE06": 9.5, "DD-PBE0": 9.4, "HISS": 8.6, "HSE06, relaxed": 9.5}, "range_in_decades": 1.0}, "400 °C": {"prefactor_THz": 4.6, "log10_of_the_rate_per_second": {"r²SCAN": 10.3, "HSE06": 10.2, "DD-PBE0": 10.1, "HISS": 9.5, "HSE06, relaxed": 10.2}, "range_in_decades": 0.7}}}, {"hop": "the vacancy moves", "saddles_on_the_way": 1, "film's_change": {"furthest_move": "O by 1.64 Å", "move_over_0.5_Å": "2 O and 3 In", "bonds_broken": "5 In–O", "bonds_made": "4 In–O, 1 Sn–O and 1 Zn–O"}, "saddle": {"its_unstable_mode_moves_most": "O", "moving_O's_metals": "Sn at 1.96 Å (6 O), In at 1.98 Å (5 O), Zn at 2.44 Å (4 O)", "atoms_within_3.5_Å_of_the_moving_O_xyz": "O 0.00 0.00 0.00; Sn -0.82 -1.66 0.66; In 0.16 1.96 -0.24; Zn -1.46 0.12 -1.95; O 0.74 -2.55 -0.42; O -2.02 -1.45 -1.06; O -1.70 1.90 -1.26; O 0.69 -1.80 2.16; In 1.47 0.20 2.49; O 1.92 1.91 1.07; O 2.84 -0.18 -1.80; O -2.07 -1.39 2.30; O 1.28 2.52 -1.89; In 1.76 -2.01 -2.13; O 3.07 -0.69 1.38; O -0.27 1.00 3.33", "imaginary_wavenumber_cm⁻¹": 139}, "end": {"metals_about_the_emptied_site": "In2Sn"}, "end_over_the_start_eV": {"r²SCAN": 0.16, "HSE06": 0.37, "DD-PBE0": 0.37, "HISS": 0.68, "HSE06, relaxed": 0.35}, "barrier_eV": {"r²SCAN": 0.45, "HSE06": 0.5, "DD-PBE0": 0.5, "HSE06, relaxed": 0.49}, "barrier's_range_across_methods": {"eV": 0.14, "percent_of_their_mean": 28}, "zero-point_change_eV": -0.03, "rates": {"100 °C": {"prefactor_THz": 13.0, "log10_of_the_rate_per_second": {"r²SCAN": 7.0, "HSE06": 6.4, "DD-PBE0": 6.4, "HISS": 5.2, "HSE06, relaxed": 6.6}, "range_in_decades": 1.9}, "250 °C": {"prefactor_THz": 12.0, "log10_of_the_rate_per_second": {"r²SCAN": 8.7, "HSE06": 8.3, "DD-PBE0": 8.3, "HISS": 7.4, "HSE06, relaxed": 8.4}, "range_in_decades": 1.4}, "400 °C": {"prefactor_THz": 11.0, "log10_of_the_rate_per_second": {"r²SCAN": 9.7, "HSE06": 9.3, "DD-PBE0": 9.3, "HISS": 8.6, "HSE06, relaxed": 9.4}, "range_in_decades": 1.1}}, "notes": ["In HISS there is little or no barrier back, so the end wouldn't last."]}, {"hop": "the vacancy moves", "saddles_on_the_way": 2, "film's_change": {"furthest_move": "O by 2.33 Å", "move_over_0.5_Å": "1 O and 1 In", "bonds_broken": "4 In–O and 1 Sn–O", "bonds_made": "2 In–O and 1 Zn–O"}, "saddle": {"its_unstable_mode_moves_most": "O", "moving_O's_metals": "In at 2.01 Å (6 O), Sn at 2.02 Å (6 O)", "atoms_within_3.5_Å_of_the_moving_O_xyz": "O 0.00 0.00 0.00; In 1.33 -0.60 -1.38; Sn -1.34 -0.14 1.50; O -2.61 -0.01 -0.14; Zn -1.95 1.33 -1.27; O -0.94 1.79 1.94; O 0.25 -0.53 2.87; O 2.48 1.25 -1.04; O -0.14 -1.15 -2.77; In 2.03 -1.27 1.97; In -0.26 3.11 0.55; O 0.81 -2.93 -1.13; O -1.57 -2.19 1.91; In -2.19 -1.47 -2.04; O 3.10 -1.37 0.10; O 2.58 0.71 2.21", "imaginary_wavenumber_cm⁻¹": 139}, "end": {"metals_about_the_emptied_site": "In3Sn"}, "end_over_the_start_eV": {"r²SCAN": 0.62, "HSE06": 0.71, "DD-PBE0": 0.71, "HISS": 0.87, "HSE06, relaxed": 0.71}, "barrier_eV": {"r²SCAN": 0.85, "HSE06": 0.93, "DD-PBE0": 0.93, "HISS": 1.09, "HSE06, relaxed": 0.91}, "barrier's_range_across_methods": {"eV": 0.24, "percent_of_their_mean": 26}, "zero-point_change_eV": -0.04, "other_saddles_that_slow_it": [{"over_r²SCAN's_highest_eV": {"r²SCAN": -0.07, "HSE06": -0.02, "DD-PBE0": -0.02, "HISS": 0.06}, "imaginary_wavenumber_cm⁻¹": 46, "zero-point_change_eV": -0.04, "prefactor_THz": {"100 °C": 12.0, "250 °C": 10.0, "400 °C": 9.7}}], "rates": {"100 °C": {"prefactor_THz": 69.0, "log10_of_the_rate_per_second": {"r²SCAN": 2.1, "HSE06": 0.7, "DD-PBE0": 0.7, "HISS": -2.5, "HSE06, relaxed": 0.9}, "range_in_decades": 4.6}, "250 °C": {"prefactor_THz": 63.0, "log10_of_the_rate_per_second": {"r²SCAN": 5.2, "HSE06": 4.2, "DD-PBE0": 4.1, "HISS": 1.9, "HSE06, relaxed": 4.3}, "range_in_decades": 3.3}, "400 °C": {"prefactor_THz": 60.0, "log10_of_the_rate_per_second": {"r²SCAN": 6.9, "HSE06": 6.1, "DD-PBE0": 6.1, "HISS": 4.3, "HSE06, relaxed": 6.2}, "range_in_decades": 2.6}}, "notes": ["Its rates count the other saddle given too, while the barrier and the prefactor beside them are those of r²SCAN's highest alone. A height over it is from single points at both saddles, as the search left them, with spin tested only at a narrow gap. Relaxed HSE06 takes HSE06's."]}]}], "note_on_the_runs": "A run of rough relaxations has up to four, with the time of all and the steps of the longest.", "run_times": ["rough r²SCAN relaxations of a search, in our DFT code, 10 runs (149 atoms): 77 to 773 s each on 4 vCPUs (AMD EPYC, AMD EPYC 9755, Intel Xeon).", "rough r²SCAN bands, with their saddles and descents, in our DFT code, 42 runs (149 atoms): 130 to 2,560 s each on 4 vCPUs (AMD EPYC, AMD EPYC 9755, Intel Xeon).", "r²SCAN saddle search and single point, in our DFT code, 3 runs (149 atoms): 276 to 311 s each on 8 vCPUs (AMD EPYC 9755).", "single points in HSE06, DD-PBE0, HISS, with the search for lower states, in our DFT code, 6 runs (149 atoms): 36 to 56 s each on one H100.", "HSE06 saddle search and single point, in our DFT code, 3 runs (149 atoms): 26 to 27 s each on one H100.", "r²SCAN relaxation and single point, in our DFT code, 3 runs (149 atoms): 161 to 211 s each on 8 vCPUs (AMD EPYC 9755).", "HSE06 relaxation and single point, in our DFT code, 3 runs (149 atoms): 20 to 21 s each on one H100.", "the whole cell's rough r²SCAN force constants, by finite differences, in our DFT code, 5 runs (149 atoms): 129 to 228 s each on one H100.", "single points in r²SCAN, HSE06, DD-PBE0, HISS, with the search for lower states, in our DFT code, 2 runs (149 atoms): 38 to 52 s each on one H100."]}